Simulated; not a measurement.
{"series": "Single impacts of Ar at 35 eV on Si₀.₅Ge₀.₅(100)-(2×1), with one Cl on each dimer atom, along the normal", "what_changes": "the aim", "about": "These values are gathered from the members' own records, and the series may have further members that aren't given here. A pair of members is compared in the methods that have both. The methods disagree on it if two put it in opposite orders, each by more than any stated margin, and it's otherwise too close to tell if one is within that margin. Signs are counted likewise. A percentage is null where the mean size is within the margin. Agreement between methods doesn't show that they're right.", "quantities": [{"quantity": "the share of its energy that the projectile takes away, in %", "methods_and_checks": ["Each value is from one trajectory of a neutral atom into a slab at rest, by Born–Oppenheimer dynamics in VASP in the functional that is named. It hasn't been checked against measurements. The periodic cells are small, which can change what leaves and the damage. Such cells were tested against much larger ones with Ar, on a learned potential. Where either cell lost an atom off its top, both lost as many in about 70%. The counts of broken bonds differed by 28% of their mean. Bonds are judged by distance."], "members": [{"member": "a point 0.1 Å from the highest Si atom", "note": "In r²SCAN: The Ar is reflected, and keeps 1.75 eV (5.0% of its energy). Nothing else leaves within 464 fs. Once relaxed, atoms of the slab that have moved by over 1 Å: 1 Ge and 1 Cl (the deepest began 4.2 Å beneath the host's top). The furthest move is 8.78 Å. Bonds between its remaining atoms that are broken: 1 Si–Cl and 1 Ge–Si. New ones: 2 Si–Cl and 1 Ge–Cl (2.13 to 2.61 Å). Its own record lists a doubt.", "r²SCAN": 5.0}, {"member": "a point 0.1 Å from the highest atom, which is Cl", "note": "In r²SCAN: The Ar is reflected, and keeps 1.54 eV (4.4% of its energy). Nothing else leaves within 534 fs. Once relaxed, atoms of the slab that have moved by over 1 Å: 1 Ge, 1 Si and 4 Cl (the deepest began 4.1 Å beneath the host's top), of which 2 took a like atom's place. The furthest move is 4.06 Å. Bonds between its remaining atoms that are broken: 2 Ge–Si, 2 Ge–Ge, 2 Ge–Cl, 1 Si–Si and 1 Si–Cl. New ones: 5 Ge–Si, 3 Ge–Ge, 2 Si–Si, 2 Si–Cl and 1 Ge–Cl (2.05 to 2.86 Å). Its own record lists a doubt.", "r²SCAN": 4.4}, {"member": "a point 0.1 Å from the middle of the widest gap between the top atoms", "note": "In r²SCAN: The Ar is reflected, and keeps 2.86 eV (8.2% of its energy). Nothing else leaves within 384 fs. Once relaxed, atoms of the slab that have moved by over 1 Å: 1 Ge (it began 2.6 Å beneath the host's top). The furthest move is 4.42 Å. Bonds between its remaining atoms that are broken: 3 Ge–Ge. New ones: 6 Ge–Si and 2 Ge–Ge (2.37 to 2.88 Å). Its own record lists a doubt.", "r²SCAN": 8.2}, {"member": "point 1 of an evenly scattered sequence", "note": "In r²SCAN: The Ar is reflected, and keeps 2.08 eV (5.9% of its energy). Nothing else leaves within 588 fs. The impact reaches the slab's back, so the slab wasn't relaxed. Its own record lists a doubt.", "r²SCAN": 5.9}]}, {"quantity": "the projectile's greatest depth beneath the host's highest atom, in Å", "methods_and_checks": ["Each value is from one trajectory of a neutral atom into a slab at rest, by Born–Oppenheimer dynamics in VASP in the functional that is named. It hasn't been checked against measurements."], "members": [{"member": "a point 0.1 Å from the highest Si atom", "note": "Its own record lists a doubt.", "r²SCAN": -1.66}, {"member": "a point 0.1 Å from the highest atom, which is Cl", "note": "Its own record lists a doubt.", "r²SCAN": -3.06}, {"member": "a point 0.1 Å from the middle of the widest gap between the top atoms", "note": "Its own record lists a doubt.", "r²SCAN": 1.29}, {"member": "point 1 of an evenly scattered sequence", "note": "Its own record lists a doubt.", "r²SCAN": -2.58}]}, {"quantity": "the greatest kinetic energy of any of the slab's atoms, in eV", "methods_and_checks": ["Each value is from one trajectory of a neutral atom into a slab at rest, by Born–Oppenheimer dynamics in VASP in the functional that is named. It hasn't been checked against measurements."], "members": [{"member": "a point 0.1 Å from the highest Si atom", "note": "Its own record lists a doubt.", "r²SCAN": 21.76}, {"member": "a point 0.1 Å from the highest atom, which is Cl", "note": "Its own record lists a doubt.", "r²SCAN": 19.85}, {"member": "a point 0.1 Å from the middle of the widest gap between the top atoms", "note": "Its own record lists a doubt.", "r²SCAN": 20.5}, {"member": "point 1 of an evenly scattered sequence", "note": "Its own record lists a doubt.", "r²SCAN": 19.97}]}, {"quantity": "the potential energy at the step with the greatest force on the projectile, in eV", "methods_and_checks": ["Single points in VASP on structures from one r²SCAN trajectory for each member, counted from the slab at rest and the projectile far away. All the methods share those structures, and what an impact leaves is partly chance, so their agreement doesn't make a jump between members a trend. No such energy has been checked against a measurement."], "members": [{"member": "a point 0.1 Å from the highest Si atom", "note": "Its own record lists a doubt.", "r²SCAN": 15.54, "r²SCAN+rVV10": 15.41, "PBEsol": 14.65, "RPBE": 15.64}, {"member": "a point 0.1 Å from the highest atom, which is Cl", "note": "Its own record lists a doubt.", "r²SCAN": 18.79, "r²SCAN+rVV10": 18.68, "PBEsol": 17.88, "RPBE": 18.88}, {"member": "a point 0.1 Å from the middle of the widest gap between the top atoms", "note": "Its own record lists a doubt.", "r²SCAN": 24.25, "r²SCAN+rVV10": 24.02, "PBEsol": 23.04, "RPBE": 24.86}, {"member": "point 1 of an evenly scattered sequence", "note": "Its own record lists a doubt.", "r²SCAN": 16.91, "r²SCAN+rVV10": 16.79, "PBEsol": 16.04, "RPBE": 17.05}], "agreement": {"margin": 0.2, "all methods": {"on_each_member's_sign": {"agree": 4, "disagree": 0}, "on_each_pair's_order": {"agree": 6, "disagree": 0}}, "r²SCAN+rVV10 against r²SCAN": {"on_each_member's_sign": {"agree": 4, "disagree": 0}, "on_each_pair's_order": {"agree": 6, "disagree": 0}, "mean_difference": -0.147, "mean_absolute_difference_as_percent_of_the_mean_size": 0.8, "mean_absolute_difference_in_changes_between_members_as_percent_of_their_mean_size": 1.3}, "PBEsol against r²SCAN": {"on_each_member's_sign": {"agree": 4, "disagree": 0}, "on_each_pair's_order": {"agree": 6, "disagree": 0}, "mean_difference": -0.97, "mean_absolute_difference_as_percent_of_the_mean_size": 5.1, "mean_absolute_difference_in_changes_between_members_as_percent_of_their_mean_size": 3.7}, "RPBE against r²SCAN": {"on_each_member's_sign": {"agree": 4, "disagree": 0}, "on_each_pair's_order": {"agree": 6, "disagree": 0}, "mean_difference": 0.235, "mean_absolute_difference_as_percent_of_the_mean_size": 1.2, "mean_absolute_difference_in_changes_between_members_as_percent_of_their_mean_size": 5.7}}}, {"quantity": "the lasting energy of the relaxed slab and of all that left it, in eV", "methods_and_checks": ["Single points in VASP on structures from one r²SCAN trajectory for each member, counted from the slab at rest and the projectile far away. All the methods share those structures, and what an impact leaves is partly chance, so their agreement doesn't make a jump between members a trend. No such energy has been checked against a measurement. The periodic cells are small, which can change what leaves and the damage. Such cells were tested against much larger ones with Ar, on a learned potential. Where either cell lost an atom off its top, both lost as many in about 70%. The counts of broken bonds differed by 28% of their mean. Bonds are judged by distance."], "members": [{"member": "a point 0.1 Å from the highest Si atom", "note": "One k-point couples the damage to its periodic images, so each method's value includes +0.26 eV, by which a shifted 2×2 mesh changes r²SCAN's on the same structures. Its own record lists a doubt."}, {"member": "a point 0.1 Å from the highest atom, which is Cl", "note": "One k-point couples the damage to its periodic images, so each method's value includes +0.02 eV, by which a shifted 2×2 mesh changes r²SCAN's on the same structures. Its own record lists a doubt.", "r²SCAN": 5.31, "r²SCAN+rVV10": 5.18, "PBEsol": 4.26, "RPBE": 4.92}, {"member": "a point 0.1 Å from the middle of the widest gap between the top atoms", "note": "One k-point couples the damage to its periodic images, so each method's value includes +0.30 eV, by which a shifted 2×2 mesh changes r²SCAN's on the same structures. Its own record lists a doubt.", "r²SCAN": 6.97, "r²SCAN+rVV10": 6.9, "PBEsol": 5.76, "RPBE": 6.03}, {"member": "point 1 of an evenly scattered sequence", "note": "The impact reaches the slab's back, so the slab wasn't relaxed. Its own record lists a doubt."}]}]}